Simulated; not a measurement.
{"series": "Guests in ordered TiAlN₂, on the Al site", "what_changes": "the guest", "about": "These values are gathered from the members' own records, and the series may have further members that aren't given here. A pair of members is compared in the methods that have both. The methods disagree on it if two put it in opposite orders, each by more than any stated margin, and it's otherwise too close to tell if one is within that margin. Signs are counted likewise. A percentage is null where the mean size is within the margin. Agreement between methods doesn't show that they're right.", "quantities": [{"quantity": "the solution energy from the guest's element, with the replaced atom going to its own pure element, in eV", "methods_and_checks": ["Calculated in the DFT code at 0 K, at r²SCAN's structures, which began from a learned potential's search. The other methods are single points. These solution energies haven't been checked against measurements."], "members": [{"member": "Li", "r²SCAN": -0.5, "PBEsol": -0.16, "RPBE": -0.5, "optB86b-vdW": -0.26}, {"member": "Be", "r²SCAN": 0.88, "PBEsol": 0.93, "RPBE": 0.73, "optB86b-vdW": 0.89}, {"member": "Na", "r²SCAN": 1.34, "PBEsol": 1.8, "RPBE": 1.54, "optB86b-vdW": 1.61}, {"member": "Mg", "r²SCAN": -0.29, "PBEsol": -0.03, "RPBE": -0.18, "optB86b-vdW": -0.14}, {"member": "Si", "r²SCAN": 2.55, "PBEsol": 1.97, "RPBE": 2.24, "optB86b-vdW": 2.29}, {"member": "V", "r²SCAN": -0.55, "PBEsol": -0.58, "RPBE": -0.5, "optB86b-vdW": -0.5}, {"member": "Cr", "r²SCAN": 0.69, "PBEsol": 0.87, "RPBE": 0.79, "optB86b-vdW": 0.9}, {"member": "Mn", "r²SCAN": 1.27, "PBEsol": 1.9, "RPBE": 1.51, "optB86b-vdW": 1.83}, {"member": "Fe", "r²SCAN": 1.83, "PBEsol": 2.15, "RPBE": 1.85, "optB86b-vdW": 2.11}, {"member": "Co", "r²SCAN": 1.93, "PBEsol": 2.56, "RPBE": 2.18, "optB86b-vdW": 2.49}, {"member": "Ni", "r²SCAN": 2.51, "PBEsol": 3.16, "RPBE": 2.8, "optB86b-vdW": 3.12}, {"member": "Cu", "r²SCAN": 2.98, "PBEsol": 3.19, "RPBE": 2.87, "optB86b-vdW": 3.14}, {"member": "Zn", "r²SCAN": 2.3, "PBEsol": 2.48, "RPBE": 2.3, "optB86b-vdW": 2.48}, {"member": "Ga", "r²SCAN": 2.75, "PBEsol": 2.68, "RPBE": 2.66, "optB86b-vdW": 2.8}, {"member": "Nb", "r²SCAN": -0.12, "PBEsol": -0.41, "RPBE": -0.31, "optB86b-vdW": -0.28}, {"member": "Mo", "r²SCAN": 1.18, "PBEsol": 0.88, "RPBE": 0.97, "optB86b-vdW": 0.99}, {"member": "Ru", "r²SCAN": 3.11, "PBEsol": 3.09, "RPBE": 2.99, "optB86b-vdW": 3.12}, {"member": "Rh", "r²SCAN": 4.12, "PBEsol": 4.46, "RPBE": 4.06, "optB86b-vdW": 4.41}, {"member": "Pd", "r²SCAN": 4.72, "PBEsol": 4.78, "RPBE": 4.38, "optB86b-vdW": 4.74}, {"member": "Ag", "r²SCAN": 5.31, "PBEsol": 5.39, "RPBE": 5.04, "optB86b-vdW": 5.34}, {"member": "Cd", "r²SCAN": 4.69, "PBEsol": 4.81, "RPBE": 4.58, "optB86b-vdW": 4.79}, {"member": "In", "r²SCAN": 4.6, "PBEsol": 4.66, "RPBE": 4.57, "optB86b-vdW": 4.74}, {"member": "Sn", "r²SCAN": 5.62, "PBEsol": 5.42, "RPBE": 5.35, "optB86b-vdW": 5.58}, {"member": "Sb", "r²SCAN": 7.67, "PBEsol": 7.04, "RPBE": 7.03, "optB86b-vdW": 7.3}, {"member": "Ta", "r²SCAN": 0.0, "PBEsol": -0.34, "RPBE": -0.19, "optB86b-vdW": -0.19}, {"member": "W", "r²SCAN": 1.74, "PBEsol": 1.29, "RPBE": 1.44, "optB86b-vdW": 1.44}, {"member": "Re", "r²SCAN": 2.71, "PBEsol": 2.43, "RPBE": 2.49, "optB86b-vdW": 2.54}, {"member": "Os", "r²SCAN": 4.02, "PBEsol": 3.82, "RPBE": 3.77, "optB86b-vdW": 3.88}, {"member": "Ir", "r²SCAN": 5.05, "PBEsol": 4.83, "RPBE": 4.72, "optB86b-vdW": 4.91}, {"member": "Pt", "r²SCAN": 5.84, "PBEsol": 5.9, "RPBE": 5.32, "optB86b-vdW": 5.82}, {"member": "Au", "r²SCAN": 7.13, "PBEsol": 7.0, "RPBE": 6.58, "optB86b-vdW": 6.96}, {"member": "Bi", "r²SCAN": 9.23, "PBEsol": 8.56, "RPBE": 8.22, "optB86b-vdW": 8.6}], "agreement": {"margin": 0.05, "PBEsol against r²SCAN": {"on_each_member's_sign": {"agree": 30, "disagree": 0, "too_close_to_tell": 2}, "on_each_pair's_order": {"agree": 468, "disagree": 16, "too_close_to_tell": 12}, "mean_difference": 0.00688, "mean_absolute_difference_as_percent_of_the_mean_size": 9.1, "mean_absolute_difference_in_changes_between_members_as_percent_of_their_mean_size": 14.4}, "RPBE against r²SCAN": {"on_each_member's_sign": {"agree": 31, "disagree": 0, "too_close_to_tell": 1}, "on_each_pair's_order": {"agree": 480, "disagree": 8, "too_close_to_tell": 8}, "mean_difference": -0.157, "mean_absolute_difference_as_percent_of_the_mean_size": 7.6, "mean_absolute_difference_in_changes_between_members_as_percent_of_their_mean_size": 10.7}, "optB86b-vdW against r²SCAN": {"on_each_member's_sign": {"agree": 31, "disagree": 0, "too_close_to_tell": 1}, "on_each_pair's_order": {"agree": 474, "disagree": 8, "too_close_to_tell": 14}, "mean_difference": 0.0356, "mean_absolute_difference_as_percent_of_the_mean_size": 6.8, "mean_absolute_difference_in_changes_between_members_as_percent_of_their_mean_size": 10.8}}}]}